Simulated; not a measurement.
{"series": "On α-AlF₃(01-12) at its fivefold site, one Al atom takes one NMe₃ after another", "what_changes": "their number", "about": "These values are gathered from the members' own records, and the series may have further members that aren't given here. A pair of members is compared in the methods that have both. The methods disagree on it if two put it in opposite orders, each by more than any stated margin, and it's otherwise too close to tell if one is within that margin. Signs are counted likewise. A percentage is null where the mean size is within the margin. Agreement between methods doesn't show that they're right.", "quantities": [{"quantity": "the energy to take up the last ligand, in eV", "methods_and_checks": ["A model of a step in thermal atomic layer etching. Materials and reagents are varied systematically, so this pair needn't be a known or workable etch. Each value is the energy of its equation's right side less the left, so a large positive one is a very unfavourable step. What isn't in square brackets is a gas. Each gas is the one written molecule, though some would condense or form dimers, as those of Al and Ga do strongly. Plane-wave PAW DFT, with no zero-point terms. Learned potentials proposed the structures, r²SCAN+rVV10 converged them, and any other method is a single point on those. RPBE has no dispersion term, so can put a state that dispersion binds, as it does a large adsorbed molecule, far too high. This sort of step hasn't been checked against measurements on surfaces. With two or more ligands on the atom, one search alone can miss a far lower form. "], "members": [{"member": "1", "note": "[surface] + NMe₃ → [Al with 1 NMe₃]. NMe₃ is trimethylamine.", "r²SCAN+rVV10": -1.9, "HSE06-D3(BJ)": -1.71, "rev-vdW-DF2": -1.6, "RPBE": -0.36, "ωB97M-V": -1.89}, {"member": "2", "note": "[Al with 1 NMe₃] + NMe₃ → [Al with 2 NMe₃]. With 2 NMe₃, the Al atom has moved 4.8 Å from its site, and is already partly removed. In r²SCAN+rVV10 the last NMe₃'s uptake costs energy. Only forms that hold it on this Al atom were counted, so that state may be a forced one, whose energy includes the cost of opening the site, or a lower form was missed. The bonds that tie the atom to the surface fall from 5 to 2. NMe₃ is trimethylamine. By a learned potential, the surface with 2 NMe₃ on its Al atom is metastable by about 3.2 eV.", "r²SCAN+rVV10": 1.33, "HSE06-D3(BJ)": 1.22, "rev-vdW-DF2": 0.97, "RPBE": 0.77, "ωB97M-V": 1.24}], "agreement": {"margin": 0.03, "all methods but RPBE": {"on_each_member's_sign": {"agree": 2, "disagree": 0}, "on_each_pair's_order": {"agree": 1, "disagree": 0}}, "all methods": {"on_each_member's_sign": {"agree": 2, "disagree": 0}, "on_each_pair's_order": {"agree": 1, "disagree": 0}}, "HSE06-D3(BJ) against r²SCAN+rVV10": {"on_each_member's_sign": {"agree": 2, "disagree": 0}, "on_each_pair's_order": {"agree": 1, "disagree": 0}, "mean_difference": 0.04, "mean_absolute_difference_as_percent_of_the_mean_size": 9.3, "mean_absolute_difference_in_changes_between_members_as_percent_of_their_mean_size": 9.3}, "rev-vdW-DF2 against r²SCAN+rVV10": {"on_each_member's_sign": {"agree": 2, "disagree": 0}, "on_each_pair's_order": {"agree": 1, "disagree": 0}, "mean_difference": -0.03, "mean_absolute_difference_as_percent_of_the_mean_size": 20.4, "mean_absolute_difference_in_changes_between_members_as_percent_of_their_mean_size": 20.4}, "ωB97M-V against r²SCAN+rVV10": {"on_each_member's_sign": {"agree": 2, "disagree": 0}, "on_each_pair's_order": {"agree": 1, "disagree": 0}, "mean_difference": -0.04, "mean_absolute_difference_as_percent_of_the_mean_size": 3.1, "mean_absolute_difference_in_changes_between_members_as_percent_of_their_mean_size": 3.1}, "RPBE against r²SCAN+rVV10": {"on_each_member's_sign": {"agree": 2, "disagree": 0}, "on_each_pair's_order": {"agree": 1, "disagree": 0}, "mean_difference": 0.49, "mean_absolute_difference_as_percent_of_the_mean_size": 65.0, "mean_absolute_difference_in_changes_between_members_as_percent_of_their_mean_size": 65.0}}}, {"quantity": "the energy for the atom to leave with its ligands, in eV", "methods_and_checks": ["A model of a step in thermal atomic layer etching. Materials and reagents are varied systematically, so this pair needn't be a known or workable etch. Each value is the energy of its equation's right side less the left, so a large positive one is a very unfavourable step. What isn't in square brackets is a gas. Each gas is the one written molecule, though some would condense or form dimers, as those of Al and Ga do strongly. Plane-wave PAW DFT, with no zero-point terms. Learned potentials proposed the structures, r²SCAN+rVV10 converged them, and any other method is a single point on those. RPBE has no dispersion term, so can put a state that dispersion binds, as it does a large adsorbed molecule, far too high. This sort of step hasn't been checked against measurements on surfaces. With two or more ligands on the atom, one search alone can miss a far lower form. "], "members": [{"member": "1", "note": "[Al with 1 NMe₃] → [vacancy] + AlF₃(NMe₃). In r²SCAN+rVV10 the vacancy can heal by 0.7 eV.", "r²SCAN+rVV10": 5.47, "HSE06-D3(BJ)": 4.94, "rev-vdW-DF2": 4.46, "RPBE": 2.1, "ωB97M-V": 5.3}, {"member": "2", "note": "[Al with 2 NMe₃] → [vacancy] + AlF₃(NMe₃)₂. With 2 NMe₃, the Al atom has moved 4.8 Å from its site, and is already partly removed. In r²SCAN+rVV10 the last NMe₃'s uptake costs energy. Only forms that hold it on this Al atom were counted, so that state may be a forced one, whose energy includes the cost of opening the site, or a lower form was missed. The bonds that tie the atom to the surface fall from 5 to 2. By a learned potential, the surface with 2 NMe₃ on its Al atom is metastable by about 3.2 eV. In r²SCAN+rVV10 the vacancy can heal by 0.7 eV.", "r²SCAN+rVV10": 3.05, "HSE06-D3(BJ)": 2.79, "rev-vdW-DF2": 2.58, "RPBE": 0.95, "ωB97M-V": 3.01}], "agreement": {"margin": 0.03, "all methods but RPBE": {"on_each_member's_sign": {"agree": 2, "disagree": 0}, "on_each_pair's_order": {"agree": 1, "disagree": 0}}, "all methods": {"on_each_member's_sign": {"agree": 2, "disagree": 0}, "on_each_pair's_order": {"agree": 1, "disagree": 0}}, "HSE06-D3(BJ) against r²SCAN+rVV10": {"on_each_member's_sign": {"agree": 2, "disagree": 0}, "on_each_pair's_order": {"agree": 1, "disagree": 0}, "mean_difference": -0.395, "mean_absolute_difference_as_percent_of_the_mean_size": 9.3, "mean_absolute_difference_in_changes_between_members_as_percent_of_their_mean_size": 11.2}, "rev-vdW-DF2 against r²SCAN+rVV10": {"on_each_member's_sign": {"agree": 2, "disagree": 0}, "on_each_pair's_order": {"agree": 1, "disagree": 0}, "mean_difference": -0.74, "mean_absolute_difference_as_percent_of_the_mean_size": 17.4, "mean_absolute_difference_in_changes_between_members_as_percent_of_their_mean_size": 22.3}, "ωB97M-V against r²SCAN+rVV10": {"on_each_member's_sign": {"agree": 2, "disagree": 0}, "on_each_pair's_order": {"agree": 1, "disagree": 0}, "mean_difference": -0.105, "mean_absolute_difference_as_percent_of_the_mean_size": 2.5, "mean_absolute_difference_in_changes_between_members_as_percent_of_their_mean_size": 5.4}, "RPBE against r²SCAN+rVV10": {"on_each_member's_sign": {"agree": 2, "disagree": 0}, "on_each_pair's_order": {"agree": 1, "disagree": 0}, "mean_difference": -2.73, "mean_absolute_difference_as_percent_of_the_mean_size": 64.2, "mean_absolute_difference_in_changes_between_members_as_percent_of_their_mean_size": 52.5}}}, {"quantity": "the energy of the whole removal from this site, in eV", "methods_and_checks": ["A model of a step in thermal atomic layer etching. Materials and reagents are varied systematically, so this pair needn't be a known or workable etch. Each value is the energy of its equation's right side less the left, so a large positive one is a very unfavourable step. What isn't in square brackets is a gas. Each gas is the one written molecule, though some would condense or form dimers, as those of Al and Ga do strongly. Plane-wave PAW DFT, with no zero-point terms. Learned potentials proposed the structures, r²SCAN+rVV10 converged them, and any other method is a single point on those. RPBE has no dispersion term, so can put a state that dispersion binds, as it does a large adsorbed molecule, far too high. This sort of step hasn't been checked against measurements on surfaces. With two or more ligands on the atom, one search alone can miss a far lower form. "], "members": [{"member": "1", "note": "[surface] + NMe₃ → [vacancy] + AlF₃(NMe₃). In r²SCAN+rVV10 the vacancy can heal by 0.7 eV.", "r²SCAN+rVV10": 3.57, "HSE06-D3(BJ)": 3.23, "rev-vdW-DF2": 2.86, "RPBE": 1.73, "ωB97M-V": 3.4}, {"member": "2", "note": "[surface] + 2 NMe₃ → [vacancy] + AlF₃(NMe₃)₂. In r²SCAN+rVV10 the vacancy can heal by 0.7 eV.", "r²SCAN+rVV10": 2.48, "HSE06-D3(BJ)": 2.3, "rev-vdW-DF2": 1.95, "RPBE": 1.35, "ωB97M-V": 2.35}], "agreement": {"margin": 0.03, "all methods but RPBE": {"on_each_member's_sign": {"agree": 2, "disagree": 0}, "on_each_pair's_order": {"agree": 1, "disagree": 0}}, "all methods": {"on_each_member's_sign": {"agree": 2, "disagree": 0}, "on_each_pair's_order": {"agree": 1, "disagree": 0}}, "HSE06-D3(BJ) against r²SCAN+rVV10": {"on_each_member's_sign": {"agree": 2, "disagree": 0}, "on_each_pair's_order": {"agree": 1, "disagree": 0}, "mean_difference": -0.26, "mean_absolute_difference_as_percent_of_the_mean_size": 8.6, "mean_absolute_difference_in_changes_between_members_as_percent_of_their_mean_size": 14.7}, "rev-vdW-DF2 against r²SCAN+rVV10": {"on_each_member's_sign": {"agree": 2, "disagree": 0}, "on_each_pair's_order": {"agree": 1, "disagree": 0}, "mean_difference": -0.62, "mean_absolute_difference_as_percent_of_the_mean_size": 20.5, "mean_absolute_difference_in_changes_between_members_as_percent_of_their_mean_size": 16.5}, "ωB97M-V against r²SCAN+rVV10": {"on_each_member's_sign": {"agree": 2, "disagree": 0}, "on_each_pair's_order": {"agree": 1, "disagree": 0}, "mean_difference": -0.15, "mean_absolute_difference_as_percent_of_the_mean_size": 5.0, "mean_absolute_difference_in_changes_between_members_as_percent_of_their_mean_size": 3.7}, "RPBE against r²SCAN+rVV10": {"on_each_member's_sign": {"agree": 2, "disagree": 0}, "on_each_pair's_order": {"agree": 1, "disagree": 0}, "mean_difference": -1.48, "mean_absolute_difference_as_percent_of_the_mean_size": 49.1, "mean_absolute_difference_in_changes_between_members_as_percent_of_their_mean_size": 65.1}}}, {"quantity": "the energy of the whole removal from the bulk crystal, in eV", "methods_and_checks": ["A model of a step in thermal atomic layer etching. Materials and reagents are varied systematically, so this pair needn't be a known or workable etch. Each value is the energy of its equation's right side less the left, so a large positive one is a very unfavourable step. What isn't in square brackets is a gas. Each gas is the one written molecule, though some would condense or form dimers, as those of Al and Ga do strongly. Plane-wave PAW DFT, with no zero-point terms. Learned potentials proposed the structures, r²SCAN+rVV10 converged them, and any other method is a single point on those. RPBE has no dispersion term, so can put a state that dispersion binds, as it does a large adsorbed molecule, far too high. This sort of step hasn't been checked against measurements on surfaces. With two or more ligands on the atom, one search alone can miss a far lower form. "], "members": [{"member": "1", "note": "[Al's share of the crystal] + NMe₃ → AlF₃(NMe₃).", "r²SCAN+rVV10": 1.31, "HSE06-D3(BJ)": 1.13, "rev-vdW-DF2": 0.93, "RPBE": 0.31, "ωB97M-V": 1.19}, {"member": "2", "note": "[Al's share of the crystal] + 2 NMe₃ → AlF₃(NMe₃)₂.", "r²SCAN+rVV10": 0.21, "HSE06-D3(BJ)": 0.2, "rev-vdW-DF2": 0.02, "RPBE": -0.07, "ωB97M-V": 0.14}], "agreement": {"margin": 0.03, "all methods but RPBE": {"on_each_member's_sign": {"agree": 1, "disagree": 0, "too_close_to_tell": 1}, "on_each_pair's_order": {"agree": 1, "disagree": 0}}, "all methods": {"on_each_member's_sign": {"agree": 1, "disagree": 1}, "on_each_pair's_order": {"agree": 1, "disagree": 0}}, "HSE06-D3(BJ) against r²SCAN+rVV10": {"on_each_member's_sign": {"agree": 2, "disagree": 0}, "on_each_pair's_order": {"agree": 1, "disagree": 0}, "mean_difference": -0.095, "mean_absolute_difference_as_percent_of_the_mean_size": 12.5, "mean_absolute_difference_in_changes_between_members_as_percent_of_their_mean_size": 15.5}, "rev-vdW-DF2 against r²SCAN+rVV10": {"on_each_member's_sign": {"agree": 1, "disagree": 0, "too_close_to_tell": 1}, "on_each_pair's_order": {"agree": 1, "disagree": 0}, "mean_difference": -0.285, "mean_absolute_difference_as_percent_of_the_mean_size": 37.5, "mean_absolute_difference_in_changes_between_members_as_percent_of_their_mean_size": 17.3}, "ωB97M-V against r²SCAN+rVV10": {"on_each_member's_sign": {"agree": 2, "disagree": 0}, "on_each_pair's_order": {"agree": 1, "disagree": 0}, "mean_difference": -0.095, "mean_absolute_difference_as_percent_of_the_mean_size": 12.5, "mean_absolute_difference_in_changes_between_members_as_percent_of_their_mean_size": 4.5}, "RPBE against r²SCAN+rVV10": {"on_each_member's_sign": {"agree": 1, "disagree": 1}, "on_each_pair's_order": {"agree": 1, "disagree": 0}, "mean_difference": -0.64, "mean_absolute_difference_as_percent_of_the_mean_size": 84.2, "mean_absolute_difference_in_changes_between_members_as_percent_of_their_mean_size": 65.5}}}]}